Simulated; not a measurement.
{"series": "P in conducting borides, oxides and phosphides, at vacancies", "what_changes": "the host", "about": "These values are gathered from the members' own records, and the series may have further members that aren't given here. A pair of members is compared in the methods that have both. The methods disagree on it if two put it in opposite orders, each by more than any stated margin, and it's otherwise too close to tell if one is within that margin. Signs are counted likewise. A percentage is null where the mean size is within the margin. Agreement between methods doesn't show that they're right.", "quantities": [{"quantity": "the static solution energy from the guest's element, with the removed atom going to its own pure element, in eV", "methods_and_checks": ["The guest's element is taken as P₂ gas, which is not its standard state. Calculated in VASP, in an ideal crystal, at r²SCAN's structures, which began from learned potentials' searches. The other methods are single points. We found no sound measurement for this sort of guest and host, so these values are unchecked."], "members": [{"member": "RuO₂ (O site)", "note": "In the lowest interstitial at least one of the host's atoms has left its own site, which may take a high barrier. The values assume that such an atom stays near, though it may go off altogether and leave the guest with a vacancy. By the quicker settings, the guest in the undisturbed crystal lies about 0.7 eV higher, and would have a higher solution energy, a stronger binding to vacancies and perhaps a lower barrier, by up to that much. That vacancy isn't a plain one: with the guest a host atom leaves its site. Its own record lists a doubt.", "r²SCAN": 0.84, "r²SCAN+rVV10": 0.78, "PBEsol": 1.12, "RPBE": 1.06}, {"member": "RuO₂ (Ru site)", "note": "In the lowest interstitial at least one of the host's atoms has left its own site, which may take a high barrier. The values assume that such an atom stays near, though it may go off altogether and leave the guest with a vacancy. By the quicker settings, the guest in the undisturbed crystal lies about 0.7 eV higher, and would have a higher solution energy, a stronger binding to vacancies and perhaps a lower barrier, by up to that much. Its own record lists a doubt.", "r²SCAN": -2.78, "r²SCAN+rVV10": -3.1, "PBEsol": -3.13, "RPBE": -2.02}, {"member": "IrO₂ (Ir site)", "r²SCAN": -2.88, "r²SCAN+rVV10": -3.2, "PBEsol": -3.1, "RPBE": -2.05}, {"member": "IrO₂ (O site)", "r²SCAN": 1.75, "r²SCAN+rVV10": 1.72, "PBEsol": 1.67, "RPBE": 1.49}], "agreement": {"margin": 0.03, "all methods": {"on_each_member's_sign": {"agree": 4, "disagree": 0}, "on_each_pair's_order": {"agree": 5, "disagree": 0, "too_close_to_tell": 1}}, "r²SCAN+rVV10 against r²SCAN": {"on_each_member's_sign": {"agree": 4, "disagree": 0}, "on_each_pair's_order": {"agree": 6, "disagree": 0}, "mean_difference": -0.183, "mean_absolute_difference_as_percent_of_the_mean_size": 8.8, "mean_absolute_difference_in_changes_between_members_as_percent_of_their_mean_size": 6.5}, "PBEsol against r²SCAN": {"on_each_member's_sign": {"agree": 4, "disagree": 0}, "on_each_pair's_order": {"agree": 5, "disagree": 0, "too_close_to_tell": 1}, "mean_difference": -0.0925, "mean_absolute_difference_as_percent_of_the_mean_size": 11.3, "mean_absolute_difference_in_changes_between_members_as_percent_of_their_mean_size": 11.6}, "RPBE against r²SCAN": {"on_each_member's_sign": {"agree": 4, "disagree": 0}, "on_each_pair's_order": {"agree": 5, "disagree": 0, "too_close_to_tell": 1}, "mean_difference": 0.387, "mean_absolute_difference_as_percent_of_the_mean_size": 25.1, "mean_absolute_difference_in_changes_between_members_as_percent_of_their_mean_size": 21.8}}}, {"quantity": "the static binding energy of an interstitial guest to the vacancy, positive where they attract, in eV", "methods_and_checks": ["Calculated in VASP, in an ideal crystal, at r²SCAN's structures, which began from learned potentials' searches. The other methods are single points. We found no sound measurement for this sort of guest and host, so these values are unchecked."], "members": [{"member": "RuO₂ (O site)", "note": "In the lowest interstitial at least one of the host's atoms has left its own site, which may take a high barrier. The values assume that such an atom stays near, though it may go off altogether and leave the guest with a vacancy. By the quicker settings, the guest in the undisturbed crystal lies about 0.7 eV higher, and would have a higher solution energy, a stronger binding to vacancies and perhaps a lower barrier, by up to that much. That vacancy isn't a plain one: with the guest a host atom leaves its site. Its own record lists a doubt.", "r²SCAN": 2.03, "r²SCAN+rVV10": 2.17, "PBEsol": 2.05, "RPBE": 1.65}, {"member": "RuO₂ (Ru site)", "note": "In the lowest interstitial at least one of the host's atoms has left its own site, which may take a high barrier. The values assume that such an atom stays near, though it may go off altogether and leave the guest with a vacancy. By the quicker settings, the guest in the undisturbed crystal lies about 0.7 eV higher, and would have a higher solution energy, a stronger binding to vacancies and perhaps a lower barrier, by up to that much. Its own record lists a doubt.", "r²SCAN": 5.48, "r²SCAN+rVV10": 5.86, "PBEsol": 5.44, "RPBE": 3.89}, {"member": "IrO₂ (Ir site)", "r²SCAN": 7.5, "r²SCAN+rVV10": 7.82, "PBEsol": 7.41, "RPBE": 5.68}, {"member": "IrO₂ (O site)", "r²SCAN": 2.57, "r²SCAN+rVV10": 2.61, "PBEsol": 3.09, "RPBE": 2.74}], "agreement": {"margin": 0.03, "all methods": {"on_each_member's_sign": {"agree": 4, "disagree": 0}, "on_each_pair's_order": {"agree": 6, "disagree": 0}}, "r²SCAN+rVV10 against r²SCAN": {"on_each_member's_sign": {"agree": 4, "disagree": 0}, "on_each_pair's_order": {"agree": 6, "disagree": 0}, "mean_difference": 0.22, "mean_absolute_difference_as_percent_of_the_mean_size": 5.0, "mean_absolute_difference_in_changes_between_members_as_percent_of_their_mean_size": 6.2}, "PBEsol against r²SCAN": {"on_each_member's_sign": {"agree": 4, "disagree": 0}, "on_each_pair's_order": {"agree": 6, "disagree": 0}, "mean_difference": 0.103, "mean_absolute_difference_as_percent_of_the_mean_size": 3.8, "mean_absolute_difference_in_changes_between_members_as_percent_of_their_mean_size": 9.8}, "RPBE against r²SCAN": {"on_each_member's_sign": {"agree": 4, "disagree": 0}, "on_each_pair's_order": {"agree": 6, "disagree": 0}, "mean_difference": -0.905, "mean_absolute_difference_as_percent_of_the_mean_size": 22.5, "mean_absolute_difference_in_changes_between_members_as_percent_of_their_mean_size": 37.2}}}]}